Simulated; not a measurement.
{"material": "P6₃/mmc NiSb(10-10) on P-3m1 CaZn₂P₂(10-11)", "family": "metals on semiconductors and insulators", "design": {"substrate": "CaZn2P2", "film": "NiSb", "fit": 1}, "method": "One abrupt interface between two stoichiometric slabs in vacuum, at 0 K, with the film strained to the substrate. Each crystal was relaxed beforehand in r²SCAN+rVV10 in VASP. The learned potential PET-MAD ranked its faces and endings, and with D3 chose the arrangement, and but for a ferromagnet set the film's thinning and inner displacements and each slab's far face, which DFT holds as they are. r²SCAN+rVV10 in our DFT code (PAW, 480 eV, dipole correction) relaxed up to 6 Å on each side of the interface, and the same atoms of each slab alone, for up to three pairs of endings. The values are those of the pair with the highest work of separation less what its two cuts cost in the potential. Band edges are those of the unstrained bulk crystals in HSE06, plus any spin–orbit shift from r²SCAN in VASP, lined up by the atoms' potentials in each slab's middle, and followed to the interface along any field there.", "check_against_measurements": {"summary": "The barriers were compared with published measurements on 249 pairs, whatever face was measured and with a pair's two barriers related by its measured gap, and were 0.45 eV off for electrons and 0.53 for holes (root mean square), with the largest misses on wide gaps. Their differences between two substrates under one metal beat predicting none, though for electrons only narrowly without the gaps of over 5 eV, but those between two metals on one substrate didn't: they were 0.44 eV off against 0.38, though 70% of those measured at 0.2 eV or more had the right sign. The works were compared with those of 62 pairs, mostly from liquid drops on ceramics or glass and then raised by 28% (the median by which the solid metals' calculated surface energies exceed their liquids' measured surface tensions), and were 0.76 J/m² too high on average, most of all on nitrides, SiC and diamond, and their differences were worse than predicting none (1.04 against 0.54 J/m²). The dipole is unchecked. Where two metals' barriers were calculated to differ by 0.65 eV or more, the measured difference was typically a third of that, so a ranking of metals is the calculation's, and may not hold in real contacts. The 25 electron barriers that were calculated at 0.6 eV or less, with 1.5 eV or more for holes, were 0.5 eV too low on average. About a fifth of the library was added after this comparison: most of its magnets, ordered alloys and semimetals, every crystal of over 24 atoms, and those with Pr, Nd or a noble gas. Eleven electron barriers with those metals, seven of them Cr's, were then 0.77 eV off, or 0.43 without Cr on BN, which was 2.2 eV too low. Three more were stopped unfinished.", "properties": {"electron barrier": {"bar": "missed, with an error in a change of substrate of 0.63 eV, against a bar of 0.40 and 1.31 for predicting no change", "least_change_taken_as_resolved": "0.65 eV"}, "hole barrier": {"bar": "missed, with an error in a change of substrate of 0.80 eV, against a bar of 0.40 and 1.71 for predicting no change", "least_change_taken_as_resolved": "0.8 eV"}}, "failed": {"a barrier's change between two metals on one substrate": "an error of 0.44 eV, against a bar of 0.40 and 0.38 for predicting no change", "work of separation": "an error in a change of 1.04 J/m², against a bar of 0.45 and 0.54 for predicting no change"}}, "known_limit": "Against measurements of liquid metals on crystals with a gap, this method's works of separation did worse than predicting no change. They are those of ideal, clean faces, and can be many times the measured ones, above all on diamond, SiC and nitrides.", "warnings": ["Nothing tests whether the two crystals would react, or whether this interface could be grown. Other faces, endings or oxygen contents can give very different values."], "caution": "Some of these results are doubtful; see the notes after them.", "substrate": {"formula": "CaZn2P2", "space_group": "P-3m1", "lattice_lengths_A": [4.004, 4.004, 6.79], "face": "(10-11)", "cells_in_the_ending": 1, "outer_planes_before_relaxing": "Zn, CaP at 0.8 Å, P at 1.1 Å, Zn at 1.9 Å", "hse06_gap_eV": 1.5, "spin_orbit_coupling_included": true, "bare_ionisation_energy_eV": 4.21, "bare_electron_affinity_eV": 2.71}, "film": {"formula": "NiSb", "space_group": "P6_3/mmc", "lattice_lengths_A": [3.915, 3.915, 5.102], "face": "(10-10)", "cells_in_the_ending": 1, "outer_planes_before_relaxing": "Sb, Ni₂ at 1.1 Å, Sb at 2.3 Å", "bare_work_function_eV": 4.75}, "fit": "3 cells of NiSb(10-10) on 2 of CaZn₂P₂(10-11), with [1-210] along [1-210], in 61.1 Å² and 128 atoms; the film is strained by +2.3% and −0.4% in the plane and −0.7% along its normal", "values": {"electron_barrier_eV": 1.28, "hole_barrier_eV": 0.21, "work_of_separation_J_per_m2": 0.54, "shortest_distance_across_A": 2.63, "interface_dipole_eV": 0.75}, "standard_errors": {"electron_barrier_eV": 0.2, "hole_barrier_eV": 0.2}, "definitions": {"electron_barrier_eV": "The substrate's conduction edge less the Fermi level.", "hole_barrier_eV": "The Fermi level less the substrate's valence edge.", "work_of_separation_J_per_m2": "The energy to part the interface into two relaxed slabs, with the film still strained.", "shortest_distance_across_A": "The shortest distance between an atom of the substrate and one of the film.", "interface_dipole_eV": "How far joining raises the film's levels against the substrate's, from where a common vacuum level puts them.", "standard_errors": "Rough allowances for tied endings, a field in a slab or charge in r²SCAN's bands. They aren't statistical, and leave out the method's own error."}, "search": ["the learned potential PET-MAD, with D3's dispersion, relaxed 32 placings, and has a work of separation of 0.71 J/m² for this one", "CaZn₂P₂ ends, before relaxing and in one cell of its face, in Zn, CaP at 0.8 Å, P at 1.1 Å, Zn at 1.9 Å", "NiSb ends, before relaxing and in one cell of its face, in Sb, Ni₂ at 1.1 Å, Sb at 2.3 Å"], "other_endings": [], "bonding": "shortest distance across 2.63 Å (Sb–Zn, the film's atom first); contacts within 1.17 times their covalent radii and 0.7 Å of both atoms' shortest: Sb–Zn 1.6 per nm² at 2.63 Å, Sb–P 1.6 per nm² at 2.65 Å, Ni–Zn 3.3 per nm² at 2.71–2.79 Å, Sb–Ca 1.6 per nm² at 3.20 Å", "structure": {"cell_A": [[4.004, 0.0, 0.0], [0.0, 15.248, 0.0], [0.0, 0.0, 50.4]], "symbols": "Zn P Ca P Zn Zn P Ca P Zn Zn P Ca P Zn Zn P Ca P Zn Zn P Ca P Zn Zn P Ca P Zn Zn P Ca P Zn Zn P Ca P Zn Zn P Ca P Zn Zn P Ca P Zn Zn P Ca P Zn Zn P Ca P Zn Zn P Ca P Zn Zn P Ca P Zn Zn P Ca P Zn Zn P Ca P Zn Sb Ni Ni Sb Sb Ni Ni Sb Sb Ni Ni Sb Sb Ni Ni Sb Sb Ni Ni Sb Sb Ni Ni Sb Sb Ni Ni Sb Sb Ni Ni Sb Sb Ni Ni Sb Sb Ni Ni Sb Sb Ni Ni Sb Sb Ni Ni Sb", "substrate_atoms": 80, "positions_from_the_learned_potential_A": [[2.0, 0.92, 6.75], [4.0, 2.11, 6.91], [2.0, 4.2, 7.19], [4.0, 6.28, 7.33], [2.0, 7.33, 8.2], [0.0, 2.48, 9.32], [2.0, 3.66, 10.04], [4.0, 5.78, 10.26], [4.0, 0.27, 10.52], [2.0, 1.43, 11.18], [2.0, 4.09, 12.42], [0.0, 5.25, 13.13], [2.0, 7.36, 13.34], [2.0, 1.86, 13.56], [0.0, 3.01, 14.27], [-0.0, 5.67, 15.51], [2.0, 6.82, 16.22], [2.0, 1.32, 16.43], [-0.0, 3.43, 16.65], [2.0, 4.59, 17.36], [2.0, 7.25, 18.6], [2.0, 0.78, 19.3], [0.0, 2.89, 19.52], [2.0, 5.01, 19.74], [0.0, 6.16, 20.45], [2.0, 1.2, 21.68], [0.0, 2.35, 22.39], [2.0, 4.47, 22.61], [4.0, 6.59, 22.83], [0.0, 0.12, 23.53], [0.0, 2.76, 24.79], [2.0, 3.89, 25.5], [0.0, 6.02, 25.72], [4.0, 0.56, 25.96], [2.0, 1.7, 26.7], [2.0, 4.52, 27.86], [0.0, 5.55, 28.61], [4.0, 0.04, 28.94], [2.0, 2.3, 29.1], [0.0, 3.62, 30.08], [4.0, 8.54, 6.75], [2.0, 9.73, 6.91], [4.0, 11.82, 7.19], [2.0, 13.91, 7.33], [4.0, 14.96, 8.2], [2.0, 10.1, 9.32], [4.0, 11.28, 10.04], [2.0, 13.41, 10.26], [2.0, 7.89, 10.52], [0.0, 9.06, 11.18], [-0.0, 11.72, 12.42], [2.0, 12.87, 13.13], [0.0, 14.99, 13.34], [-0.0, 9.48, 13.56], [2.0, 10.63, 14.27], [2.0, 13.3, 15.51], [0.0, 14.45, 16.22], [0.0, 8.94, 16.43], [2.0, 11.06, 16.65], [0.0, 12.21, 17.36], [4.0, 14.87, 18.6], [0.0, 8.4, 19.3], [2.0, 10.52, 19.52], [4.0, 12.63, 19.74], [2.0, 13.79, 20.45], [4.0, 8.82, 21.68], [2.0, 9.98, 22.39], [-0.0, 12.09, 22.61], [2.0, 14.21, 22.83], [2.0, 7.74, 23.53], [2.0, 10.42, 24.77], [0.0, 11.59, 25.4], [2.0, 13.7, 25.69], [2.0, 8.15, 25.87], [0.0, 9.35, 26.52], [0.0, 12.13, 27.75], [2.0, 13.26, 28.52], [2.0, 7.72, 28.75], [0.0, 9.79, 28.83], [2.0, 10.97, 29.24], [4.0, 8.83, 43.65], [2.0, 10.07, 42.53], [2.0, 7.59, 42.53], [4.0, 6.29, 41.64], [2.0, 8.83, 40.33], [4.0, 10.11, 39.28], [4.0, 7.55, 39.29], [2.0, 6.29, 38.19], [4.0, 8.83, 37.03], [2.0, 10.09, 35.96], [2.0, 7.55, 35.94], [4.0, 6.23, 34.87], [2.0, 8.8, 33.64], [4.0, 10.12, 32.8], [4.0, 7.53, 32.72], [2.0, 6.35, 31.57], [4.0, 3.75, 43.65], [2.0, 4.99, 42.53], [2.0, 2.5, 42.53], [4.0, 1.21, 41.64], [2.0, 3.75, 40.33], [4.0, 5.03, 39.28], [4.0, 2.47, 39.29], [2.0, 1.21, 38.19], [4.0, 3.75, 37.03], [2.0, 5.0, 35.93], [2.0, 2.49, 35.91], [4.0, 1.23, 34.82], [2.0, 3.76, 33.58], [4.0, 5.01, 32.54], [4.0, 2.5, 32.5], [2.0, 1.17, 31.51], [4.0, 13.91, 43.65], [2.0, 15.16, 42.53], [2.0, 12.67, 42.53], [4.0, 11.37, 41.64], [2.0, 13.91, 40.33], [4.0, 15.19, 39.28], [4.0, 12.64, 39.29], [2.0, 11.37, 38.19], [4.0, 13.91, 37.03], [2.0, 15.2, 35.94], [2.0, 12.67, 35.96], [4.0, 11.38, 34.97], [2.0, 13.95, 33.65], [4.0, 15.2, 32.55], [4.0, 12.65, 32.78], [2.0, 11.39, 31.79]], "relaxed_positions_A": [[2.0, 0.92, 6.75], [4.0, 2.11, 6.91], [2.0, 4.2, 7.19], [4.0, 6.28, 7.33], [2.0, 7.33, 8.2], [0.0, 2.48, 9.32], [2.0, 3.66, 10.04], [4.0, 5.78, 10.26], [4.0, 0.27, 10.52], [2.0, 1.43, 11.18], [2.0, 4.09, 12.42], [0.0, 5.25, 13.13], [2.0, 7.36, 13.34], [2.0, 1.86, 13.56], [0.0, 3.01, 14.27], [0.0, 5.67, 15.51], [2.0, 6.82, 16.22], [2.0, 1.32, 16.43], [0.0, 3.43, 16.65], [2.0, 4.59, 17.36], [2.0, 7.25, 18.6], [2.0, 0.78, 19.3], [0.0, 2.89, 19.52], [2.0, 5.01, 19.74], [0.0, 6.16, 20.45], [2.0, 1.2, 21.68], [0.0, 2.35, 22.39], [2.0, 4.47, 22.61], [4.0, 6.59, 22.83], [0.0, 0.12, 23.53], [0.0, 2.77, 24.78], [2.0, 3.9, 25.52], [0.0, 6.05, 25.71], [4.0, 0.59, 25.98], [2.0, 1.72, 26.71], [2.0, 4.56, 27.83], [-0.0, 5.57, 28.62], [4.0, 0.04, 28.92], [2.0, 2.31, 29.18], [-0.0, 3.63, 30.13], [4.0, 8.54, 6.75], [2.0, 9.73, 6.91], [4.0, 11.82, 7.19], [2.0, 13.91, 7.33], [4.0, 14.96, 8.2], [2.0, 10.1, 9.32], [4.0, 11.28, 10.04], [2.0, 13.41, 10.26], [2.0, 7.89, 10.52], [0.0, 9.06, 11.18], [0.0, 11.72, 12.42], [2.0, 12.87, 13.13], [0.0, 14.99, 13.34], [0.0, 9.48, 13.56], [2.0, 10.63, 14.27], [2.0, 13.3, 15.51], [0.0, 14.45, 16.22], [0.0, 8.94, 16.43], [2.0, 11.06, 16.65], [0.0, 12.21, 17.36], [4.0, 14.87, 18.6], [0.0, 8.4, 19.3], [2.0, 10.52, 19.52], [4.0, 12.63, 19.74], [2.0, 13.79, 20.45], [4.0, 8.82, 21.68], [2.0, 9.98, 22.39], [0.0, 12.09, 22.61], [2.0, 14.21, 22.83], [2.0, 7.74, 23.53], [2.0, 10.43, 24.76], [0.0, 11.59, 25.42], [2.0, 13.71, 25.68], [2.0, 8.17, 25.87], [0.0, 9.35, 26.53], [0.0, 12.18, 27.75], [2.0, 13.28, 28.52], [2.0, 7.74, 28.74], [0.0, 9.8, 28.86], [2.0, 10.98, 29.16], [4.0, 8.8, 43.69], [2.0, 10.05, 42.57], [2.0, 7.56, 42.57], [4.0, 6.26, 41.68], [2.0, 8.8, 40.37], [4.0, 10.08, 39.33], [4.0, 7.53, 39.33], [2.0, 6.26, 38.23], [4.0, 8.81, 37.08], [2.0, 10.06, 35.99], [2.0, 7.52, 35.96], [4.0, 6.21, 34.9], [2.0, 8.79, 33.65], [4.0, 10.1, 32.8], [4.0, 7.5, 32.73], [2.0, 6.26, 31.58], [4.0, 3.72, 43.69], [2.0, 4.96, 42.57], [2.0, 2.48, 42.57], [4.0, 1.18, 41.68], [2.0, 3.72, 40.37], [4.0, 5.0, 39.33], [4.0, 2.44, 39.33], [2.0, 1.18, 38.23], [4.0, 3.72, 37.08], [2.0, 4.98, 35.98], [2.0, 2.45, 35.95], [4.0, 1.2, 34.86], [2.0, 3.73, 33.63], [4.0, 4.97, 32.58], [4.0, 2.45, 32.57], [2.0, 1.14, 31.55], [4.0, 13.89, 43.69], [2.0, 15.13, 42.57], [2.0, 12.64, 42.57], [4.0, 11.35, 41.68], [2.0, 13.89, 40.37], [4.0, 15.17, 39.33], [4.0, 12.61, 39.33], [2.0, 11.35, 38.23], [4.0, 13.89, 37.08], [2.0, 15.18, 35.96], [2.0, 12.64, 35.99], [4.0, 11.36, 34.98], [2.0, 13.9, 33.68], [4.0, 15.17, 32.6], [4.0, 12.62, 32.77], [2.0, 11.38, 31.75]], "largest_force_eV_per_A": 0.017}, "notes_on_the_results": {"warnings": ["The Fermi level has reached r²SCAN's own valence band, whose carriers hold it back, so the barriers are less sure. The edges are read just behind the relaxed atoms."]}, "run_times": ["structure search with the learned potential PET-MAD and D3 (128 atoms): 201 s on 16 vCPUs (Intel Xeon).", "r²SCAN+rVV10 potentials and edges of a bulk crystal in our DFT code (5 atoms): 6 s on 16 vCPUs (AMD EPYC).", "HSE06 band edges of a bulk crystal in our DFT code (5 atoms): 8 s on 16 vCPUs (AMD EPYC).", "r²SCAN+rVV10 relaxation of a slab in our DFT code, 3 runs (48 to 128 atoms): 33 to 664 s each on 16 vCPUs (AMD EPYC, Intel Xeon).", "r²SCAN+rVV10 single point of a slab in our DFT code, 3 runs (48 to 128 atoms): 39 to 259 s each on 16 vCPUs (AMD EPYC, Intel Xeon)."]}